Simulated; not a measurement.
{"formula": "GdCdSbO", "space_group": "P4/nmm", "property": "relaxed structure and formation energy", "method": {"name": "r²SCAN", "program": "dft", "known_error": "On compounds other than oxides and halides in our tests, it missed measured formation enthalpies by 0.06 eV per atom and volumes by 1.6% on average. Its competing phases and elements may have used any of our builds. Put on one zero, their energies agreed within 0.13 meV per atom in nine of ten, but about one magnetic run in fifty ended in another state."}, "notes": ["A learned potential took the relaxation's first steps, and DFT finished it. No distortion of lower symmetry was looked for, except any that an order of spins or orbitals brings, so the crystal may be unstable against one.", "The values with spin–orbit coupling rest on a further run, with no atom moved and the spins started along c. All the others leave it out.", "The hull is built from a list of measured and predicted phases of these elements, in the same method. Most of those were relaxed by a learned potential and then loosely by DFT, which in a few left the potential's cell as it was.", "Our list of phases has no other structure of this formula, so none was compared.", "With spin–orbit coupling a gap in r²SCAN is usually too narrow, so it needn't be nearer the real one than the gap without.", "r²SCAN can choose the wrong magnetic order, or give one to a crystal that really has none."], "caution": "Some of these results are doubtful; see the notes after them.", "structure": {"origin_choice": 2, "cell": {"a": 4.219, "c": 9.698}, "sites": [["Gd", "2c", 0.25, 0.25, 0.3959], ["Cd", "2a", 0.75, 0.25, 0], ["Sb", "2c", 0.25, 0.25, 0.7948], ["O", "2b", 0.75, 0.25, 0.5]], "relaxed_in": "r²SCAN", "before_relaxation": {"source": "a guess, made by putting other elements into a structure that a learned potential had relaxed, and scaling its cell", "space_group": "P4/nmm", "origin_choice": 2, "cell": {"a": 4.3, "c": 9.592}, "sites": [["Gd", "2c", 0.25, 0.25, 0.3872], ["Cd", "2a", 0.75, 0.25, 0], ["Sb", "2c", 0.25, 0.25, 0.7992], ["O", "2b", 0.75, 0.25, 0.5]]}}, "values": {"formation_energy_eV_per_atom": -1.783, "energy_above_hull_meV_per_atom": 53, "cohesive_energy_eV_per_atom": 4.4, "band_gap_eV": 0.73, "gap_is_direct": false, "least_direct_gap_eV": 1.16, "density_g_per_cm3": 7.84, "volume_Å3_per_atom": 21.57, "magnetic_order": "antiferromagnetic", "kind_of_order_is_decided_in_this_method": true, "net_moment_μB_per_formula_unit": 0.0, "formation_energy_with_spin_orbit_eV_per_atom": -1.783, "band_gap_with_spin_orbit_eV": 0.5, "dimensions_of_bonding": 3, "is_polar": false, "nearest_neighbours_Å": {"Gd–O": 2.34, "Cd–Sb": 2.9}, "neighbours": {"Gd": "4 O at 2.34 Å, 4 Sb at 3.51 Å and 4 Gd at 3.60 Å [1 more Sb at 3.87 Å]", "Cd": "4 Sb at 2.90 Å and 4 Cd at 2.98 Å", "Sb": "4 Cd at 2.90 Å and 4 Gd at 3.51 Å [1 more Gd at 3.87 Å]", "O": "4 Gd at 2.34 Å"}, "lowest_mixture_of_other_formulas": [{"formula": "Gd2SbO2", "space_group": "I4/mmm", "share_of_atoms": 0.625, "formation_energy_eV_per_atom": -2.894, "structure_is_by_analogy": true}, {"formula": "Cd3Sb2", "space_group": "P4_2/nmc", "share_of_atoms": 0.312, "formation_energy_eV_per_atom": -0.087, "structure_is_by_analogy": true}, {"formula": "Cd", "share_of_atoms": 0.062}], "energy_above_that_mixture_meV_per_atom": 53}, "notes_on_the_results": {"notes": ["Through its 4 O, Gd shares edges with 4 Gd, and corners with 4 Gd (Gd–O–Gd 129°). That count leaves out Cd and Sb.", "The formation energy is relative to ferromagnetic hcp Gd, hcp Cd, rhombohedral Sb and O₂ molecules.", "The band gap is indirect, from a point near k = (0.23, 0, 0) to a point near k = (0.48, 0.44, 0). The least direct gap lies at a point near k = (0.37, 0, 0.5). Here k is in the reciprocal axes of the conventional cell.", "Without spin–orbit coupling, a narrow gap in r²SCAN of a compound of Sb, Te, Hg or Tl can be too wide as well as too narrow."]}, "run_times": {"relaxation_and_ground_state": ["The learned potential PET-OMat, first guess at the structure, which DFT may not use (8 atoms): 7 s on 4 vCPUs (Intel Xeon).", "r²SCAN single point, 10 runs (spin-polarised): from 15 s (8 atoms, 64 k-points) to 45 s (8 atoms, 256 k-points) on 4 vCPUs (Intel Xeon), summing to 4.0 min.", "r²SCAN single point, 2 runs (spin-polarised, light settings): 12 s (16 atoms, 54 k-points) and 16 s (32 atoms, 32 k-points) on 16 vCPUs (Intel Xeon).", "r²SCAN relaxation (8 atoms, 100 k-points, spin-polarised, 6 steps): 37 s on 4 vCPUs (Intel Xeon).", "r²SCAN single point with band energies (8 atoms, 256 k-points, bands at 92 k-points, spin-polarised): 37 s on 16 vCPUs (Intel Xeon).", "r²SCAN single point with band energies, 3 runs (8 atoms, spin-polarised): from 33 s (72 k-points, bands at 15 k-points) to 72 s (256 k-points, bands at 33 k-points) on 4 vCPUs (Intel Xeon), summing to 2.5 min.", "r²SCAN+SOC single point with band energies (8 atoms, 72 k-points, bands at 15 k-points): 57 s on 4 vCPUs (Intel Xeon).", "r²SCAN+SOC single point with band energies (8 atoms, 72 k-points, with a search for the band edges over many further k-points): 27 s on 16 vCPUs (Intel Xeon).", "Together these used 57 vCPU-minutes."]}}